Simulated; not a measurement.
{"formula": "Zn2Ta2O7", "space_group": "C2/c", "property": "effective masses", "method": {"name": "r²SCAN without spin–orbit coupling or phonons, as the bare bands' conductivity masses, averaged over each edge's carriers at 300 K", "program": "The DFT code and BoltzTraP2 26.3.1", "known_error": "We have no test on bands as narrow as its holes', whose masses depend strongly on the functional, and whose real carriers often hop as small polarons, while in our tests the electrons' masses of 12 semiconductors were 8% off HSE06's."}, "notes": ["A carrier's mass is the harmonic mean over directions.", "The distance to the next band is the least at one k-point, among the states within 0.1 eV of the edge.", "Coordinates of k are in the reciprocal axes of the conventional cell.", "The remaining notes are on the crystal's structure and ground state.", "In a wide-gap oxide of Ti, V, Nb, Ta, Mo or W, the gap in r²SCAN is typically 0 to 15% below the measured edge of absorption, by our tests."], "caution": "The crystal's structure or ground state is in some doubt; see the notes after the results.", "values": {"electron_mass_mₑ": 1.9, "electron_masses_by_direction_mₑ": {"at 8° from the normal to the ab plane": 1.2, "at 8° from a": 2.0, "along b": 4.6}, "electron_density_of_states_mass_mₑ": 2.2, "effective_density_of_conduction_states_at_300_K_per_cm3": 8.2e+19, "conduction_bottom_at": "zone-boundary point k = (0, 1, 0)", "distance_to_the_next_conduction_band_eV": 0.23, "hole_mass_mₑ": 3.3, "hole_masses_by_direction_mₑ": {"along b": 2.6, "at 22° from a": 3.1, "at 7° from [101]": 5.0}, "hole_density_of_states_mass_mₑ": 4.6, "effective_density_of_valence_states_at_300_K_per_cm3": 2.5e+20, "valence_top_at": "near k = (0.12, 0, −0.42)", "distance_to_the_next_valence_band_eV": 0.0}, "structure": {"cell": {"a": 6.713, "b": 8.558, "c": 11.084, "beta": 111.13}, "sites": [["Zn", "8f", 0.203, 0.0646, 0.4962], ["Ta", "8f", 0.3002, 0.2179, 0.804], ["O", "4e", 0, 0.7502, 0.25], ["O", "8f", 0.1121, 0.1172, 0.0777], ["O", "8f", 0.1547, 0.2945, 0.3586], ["O", "8f", 0.186, 0.4738, 0.1236]], "relaxed_in": "r²SCAN", "starting_structure": "a guess, made by putting other elements into another crystal's structure, and relaxing or resizing it with learned potentials"}, "ground_state": {"method": "r²SCAN", "program": "dft", "energy_above_hull_meV_per_atom": 77, "magnetic_order": "none"}, "notes_on_the_results": {"notes": ["The remaining notes are on the crystal's structure and ground state.", "The crystal's relaxation moved far from the starting structure.", "Learned potentials relaxed some other structures of this formula and put them higher, and DFT didn't calculate them, so one may still be lower."]}, "run_times": {"this_property": ["r²SCAN single point with band energies, 5 runs (22 atoms, 32 k-points): from 11 s (bands at 57 k-points) to 31 s (bands at 320 k-points) on 16 vCPUs (AMD EPYC), summing to 2.2 min.", "r²SCAN single point with band energies, 2 runs (22 atoms, 32 k-points): 13 s (bands at 1 k-point) and 16 s (bands at 14 k-points) on 4 vCPUs (AMD EPYC).", "BoltzTraP2, band interpolation and Boltzmann transport (22 atoms, 8 bands, 585 irreducible k-points): 24 s on 4 vCPUs (Intel Xeon).", "Together these used 39 vCPU-minutes."]}}